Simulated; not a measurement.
{"series": "Wet etching by OH⁻, with 3 further water molecules: Si(OH)₃ bound to a bridging C", "what_changes": "the group that leaves", "about": "These values are gathered from the members' own records, and the series may have further members that aren't given here. A pair of members is compared in the methods that have both. The methods disagree on it if two put it in opposite orders, each by more than any stated margin, and it's otherwise too close to tell if one is within that margin. Signs are counted likewise. A percentage is null where the mean size is within the margin. Agreement between methods doesn't show that they're right.", "quantities": [{"quantity": "the free-energy barrier at 25 °C, in kJ/mol, as the largest rise from the separate reactants, their complex or an intermediate", "methods_and_checks": ["Each cluster is a free molecule, whose name gives the bond that breaks after a dash, or as atoms 1 and 2 of its SMILES, and one step's rate isn't a film's etch rate. The functionals' values are def2-TZVPD single points by PySCF 2.15.1, in SMD water unless another continuum is named, on B3LYP-D4's structures, which a learned potential proposed, and with B3LYP-D4's vibrations. Any CCSD(T) is Psi4 1.11's DLPNO, with MP2's correction to the basis limit and ωB97M-V's solvation. The separate reactants are the cluster alone, and the etchant with its waters, each at 1 mol/L but for water, which is pure. Every method's barrier is along the path whose top is the lowest found by ωB97M-V, though it may start from a minimum beside that path, and every method's highest free energy is on that same path, which needn't be the lowest by the other methods. These calculations missed their check against measurements. ωB97M-V's barriers are 13 kJ/mol (17%) off on average for molecules in water, and order 49 of 53 clearly different pairs rightly, but its differences are about as far off as the measured ones are large. Against films' etch rates it's 27 kJ/mol (30%) off for Si, Ge and their compounds, and 44 (54%) too low for metals' oxides. It orders only 24 of 35 clear pairs of films rightly, and wrongly makes nitride faster than silica in dilute HF, and Ge slower than Si in H₂O₂.", "Water's own path also runs in such a bath, so a barrier above water's doesn't mean that this etchant slows the step."], "members": [{"member": "Si(OH)₃–CH₃", "note": "Associative.", "ωB97M-V": 123.7, "PBE0-D3(BJ)": 127.6, "r²SCAN-D4": 128.5, "LC-ωPBE-D3(BJ)": 142.1, "CCSD(T)": 124.9, "ωB97M-V in C-PCM": 117.6}, {"member": "Si(OH)₃–CH₂CH₂SiH₃", "note": "Associative.", "ωB97M-V": 144.3, "PBE0-D3(BJ)": 146.5, "r²SCAN-D4": 142.4, "LC-ωPBE-D3(BJ)": 160.0, "ωB97M-V in C-PCM": 135.7}, {"member": "Si(OH)₃–CH₂SiH₃", "note": "Associative.", "ωB97M-V": 96.5, "PBE0-D3(BJ)": 103.2, "r²SCAN-D4": 100.1, "LC-ωPBE-D3(BJ)": 110.6, "CCSD(T)": 97.1, "ωB97M-V in C-PCM": 88.7}, {"member": "Si(OH)₃–CH₂Si(OH)₃", "note": "Associative.", "ωB97M-V": 97.7, "PBE0-D3(BJ)": 107.1, "r²SCAN-D4": 104.7, "LC-ωPBE-D3(BJ)": 111.2, "ωB97M-V in C-PCM": 96.0}, {"member": "Si(OH)₃–CH(SiH₃)₂", "note": "Associative.", "ωB97M-V": 75.1, "PBE0-D3(BJ)": 80.8, "r²SCAN-D4": 77.4, "LC-ωPBE-D3(BJ)": 87.6, "ωB97M-V in C-PCM": 71.1}, {"member": "Si(OH)₃–C(SiH₃)₃", "note": "Associative.", "ωB97M-V": 63.4, "PBE0-D3(BJ)": 68.0, "r²SCAN-D4": 65.9, "LC-ωPBE-D3(BJ)": 72.2, "ωB97M-V in C-PCM": 62.3}], "agreement": {"margin": 4.0, "all methods": {"on_each_member's_sign": {"agree": 6, "disagree": 0}, "on_each_pair's_order": {"agree": 14, "disagree": 0, "too_close_to_tell": 1}}, "PBE0-D3(BJ) against ωB97M-V": {"on_each_member's_sign": {"agree": 6, "disagree": 0}, "on_each_pair's_order": {"agree": 14, "disagree": 0, "too_close_to_tell": 1}, "mean_difference": 5.42, "mean_absolute_difference_as_percent_of_the_mean_size": 5.4, "mean_absolute_difference_in_changes_between_members_as_percent_of_their_mean_size": 8.3}, "r²SCAN-D4 against ωB97M-V": {"on_each_member's_sign": {"agree": 6, "disagree": 0}, "on_each_pair's_order": {"agree": 14, "disagree": 0, "too_close_to_tell": 1}, "mean_difference": 3.05, "mean_absolute_difference_as_percent_of_the_mean_size": 3.7, "mean_absolute_difference_in_changes_between_members_as_percent_of_their_mean_size": 9.6}, "LC-ωPBE-D3(BJ) against ωB97M-V": {"on_each_member's_sign": {"agree": 6, "disagree": 0}, "on_each_pair's_order": {"agree": 14, "disagree": 0, "too_close_to_tell": 1}, "mean_difference": 13.8, "mean_absolute_difference_as_percent_of_the_mean_size": 13.8, "mean_absolute_difference_in_changes_between_members_as_percent_of_their_mean_size": 10.6}, "ωB97M-V in C-PCM against ωB97M-V": {"on_each_member's_sign": {"agree": 6, "disagree": 0}, "on_each_pair's_order": {"agree": 14, "disagree": 0, "too_close_to_tell": 1}, "mean_difference": -4.88, "mean_absolute_difference_as_percent_of_the_mean_size": 4.9, "mean_absolute_difference_in_changes_between_members_as_percent_of_their_mean_size": 10.5}, "CCSD(T) against ωB97M-V": {"on_each_member's_sign": {"agree": 2, "disagree": 0}, "on_each_pair's_order": {"agree": 1, "disagree": 0}, "mean_difference": 0.9, "mean_absolute_difference_as_percent_of_the_mean_size": 0.8, "mean_absolute_difference_in_changes_between_members_as_percent_of_their_mean_size": 2.2}}}, {"quantity": "the path's highest free energy above the separate reactants at 25 °C, in kJ/mol", "methods_and_checks": ["Each cluster is a free molecule, whose name gives the bond that breaks after a dash, or as atoms 1 and 2 of its SMILES, and one step's rate isn't a film's etch rate. The functionals' values are def2-TZVPD single points by PySCF 2.15.1, in SMD water unless another continuum is named, on B3LYP-D4's structures, which a learned potential proposed, and with B3LYP-D4's vibrations. Any CCSD(T) is Psi4 1.11's DLPNO, with MP2's correction to the basis limit and ωB97M-V's solvation. The separate reactants are the cluster alone, and the etchant with its waters, each at 1 mol/L but for water, which is pure. Every method's barrier is along the path whose top is the lowest found by ωB97M-V, though it may start from a minimum beside that path, and every method's highest free energy is on that same path, which needn't be the lowest by the other methods. These calculations missed their check against measurements. ωB97M-V's barriers are 13 kJ/mol (17%) off on average for molecules in water, and order 49 of 53 clearly different pairs rightly, but its differences are about as far off as the measured ones are large. Against films' etch rates it's 27 kJ/mol (30%) off for Si, Ge and their compounds, and 44 (54%) too low for metals' oxides. It orders only 24 of 35 clear pairs of films rightly, and wrongly makes nitride faster than silica in dilute HF, and Ge slower than Si in H₂O₂.", "Water's own path also runs in such a bath, so a barrier above water's doesn't mean that this etchant slows the step."], "members": [{"member": "Si(OH)₃–CH₃", "ωB97M-V": 123.7, "PBE0-D3(BJ)": 127.6, "r²SCAN-D4": 122.9, "LC-ωPBE-D3(BJ)": 142.1, "CCSD(T)": 124.9, "ωB97M-V in C-PCM": 113.8}, {"member": "Si(OH)₃–CH₂CH₂SiH₃", "ωB97M-V": 130.7, "PBE0-D3(BJ)": 131.7, "r²SCAN-D4": 124.7, "LC-ωPBE-D3(BJ)": 149.5, "ωB97M-V in C-PCM": 121.2}, {"member": "Si(OH)₃–CH₂SiH₃", "ωB97M-V": 89.8, "PBE0-D3(BJ)": 93.4, "r²SCAN-D4": 86.8, "LC-ωPBE-D3(BJ)": 108.9, "CCSD(T)": 90.8, "ωB97M-V in C-PCM": 80.0}, {"member": "Si(OH)₃–CH₂Si(OH)₃", "ωB97M-V": 87.9, "PBE0-D3(BJ)": 91.3, "r²SCAN-D4": 84.2, "LC-ωPBE-D3(BJ)": 107.0, "ωB97M-V in C-PCM": 81.8}, {"member": "Si(OH)₃–CH(SiH₃)₂", "ωB97M-V": 63.8, "PBE0-D3(BJ)": 66.2, "r²SCAN-D4": 59.2, "LC-ωPBE-D3(BJ)": 80.8, "ωB97M-V in C-PCM": 56.3}, {"member": "Si(OH)₃–C(SiH₃)₃", "ωB97M-V": 44.0, "PBE0-D3(BJ)": 46.5, "r²SCAN-D4": 39.8, "LC-ωPBE-D3(BJ)": 58.6, "ωB97M-V in C-PCM": 38.3}], "agreement": {"margin": 4.0, "all methods": {"on_each_member's_sign": {"agree": 6, "disagree": 0}, "on_each_pair's_order": {"agree": 13, "disagree": 0, "too_close_to_tell": 2}}, "PBE0-D3(BJ) against ωB97M-V": {"on_each_member's_sign": {"agree": 6, "disagree": 0}, "on_each_pair's_order": {"agree": 14, "disagree": 0, "too_close_to_tell": 1}, "mean_difference": 2.8, "mean_absolute_difference_as_percent_of_the_mean_size": 3.1, "mean_absolute_difference_in_changes_between_members_as_percent_of_their_mean_size": 3.1}, "r²SCAN-D4 against ωB97M-V": {"on_each_member's_sign": {"agree": 6, "disagree": 0}, "on_each_pair's_order": {"agree": 13, "disagree": 0, "too_close_to_tell": 2}, "mean_difference": -3.72, "mean_absolute_difference_as_percent_of_the_mean_size": 4.1, "mean_absolute_difference_in_changes_between_members_as_percent_of_their_mean_size": 5.1}, "LC-ωPBE-D3(BJ) against ωB97M-V": {"on_each_member's_sign": {"agree": 6, "disagree": 0}, "on_each_pair's_order": {"agree": 14, "disagree": 0, "too_close_to_tell": 1}, "mean_difference": 17.8, "mean_absolute_difference_as_percent_of_the_mean_size": 19.8, "mean_absolute_difference_in_changes_between_members_as_percent_of_their_mean_size": 4.7}, "ωB97M-V in C-PCM against ωB97M-V": {"on_each_member's_sign": {"agree": 6, "disagree": 0}, "on_each_pair's_order": {"agree": 14, "disagree": 0, "too_close_to_tell": 1}, "mean_difference": -8.08, "mean_absolute_difference_as_percent_of_the_mean_size": 9.0, "mean_absolute_difference_in_changes_between_members_as_percent_of_their_mean_size": 5.5}, "CCSD(T) against ωB97M-V": {"on_each_member's_sign": {"agree": 2, "disagree": 0}, "on_each_pair's_order": {"agree": 1, "disagree": 0}, "mean_difference": 1.1, "mean_absolute_difference_as_percent_of_the_mean_size": 1.0, "mean_absolute_difference_in_changes_between_members_as_percent_of_their_mean_size": 0.6}}}]}